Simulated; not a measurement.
{"property": "local vibrational modes of a defect", "host": "monoclinic HfO₂", "formula": "HfO2", "defect": "B on a site of Hf", "symbol": "B_Hf", "charge": "0", "space_group_of_the_host": "P2_1/c", "series": ["Local modes of an atom on a site of Hf in monoclinic HfO₂", "Local modes of B_Hf in monoclinic HfO₂, by charge", "Local modes of B_Hf(0) across hosts"], "method": "Every value is calculated by DFT, and not measured, in the plane-wave PAW program VASP 6.6.1, and is in the meta-GGA r²SCAN unless it's under another method's name. The cell has 96 sites, on the lattice of r²SCAN in our DFT code, with one mean-value k-point, a cutoff of 500 eV and the PAW files B_GW, Hf_sv_GW and O_GW_new. Each run began with a rough one in PBEsol. The form and spin that it starts from were the lowest at this charge in HSE06, in a search of many sites, shapes and spins in our DFT code, in which this charge is stable for some Fermi levels. That leaves out states whose carrier spreads into the host's bands. Such a search misses a lower form in about 4% of cases. r²SCAN relaxed that start, and moved the light atom (B#1) by ±0.02 Å along three axes. The other force constants began as the perfect supercell's in r²SCAN, with guessed springs for new bonds. Those that a local mode needs were then calculated, by further moves along it, until at least 95% of it lay along calculated moves. That analysis is by our own code. To compare methods, the screened hybrid HSE06 and the GGAs PBEsol and RPBE were each set to relax the defect in that cell, and to move it there along the highest of those modes, up to three (only the highest of a degenerate set), allowing for a small change in their shape. All keep that one lattice. Each method's own would change its values. There is no dispersion term, spin–orbit coupling, temperature or zero-point expansion of the lattice.", "lab_check": "For modes of heavier atoms, r²SCAN passed a check against 45 measured lines in semiconductors, with none in an oxide. It found no mode for one. Its harmonic values of the rest were 2.0% off on average and 9% at worst, and its changes between defects in one host were 8% off, with the right sign in 269 of the 270 that were over 3%. HSE06 was about 2% off, and PBEsol and RPBE 3 to 4% too low. Over both H and heavier atoms, 45 isotope shifts were 4.6% off. Most of the measured lines were read in abstracts, reviews and tables, and no mode in a gap of the host's bands was among them.", "known_error": "In 95 defects in oxides, nitrides and other crystals with wide gaps, a cell of about twice this size changed local modes by 0.5% on average and 2.6% at most, but for one that relaxed otherwise. A 2×2×2 k-mesh changed those of about 120 defects by 0.2% on average and 3% at most. Harder PAW files at 950 eV changed 115 defects' modes by 0.5% on average and 7% at most. Moving every atom changed three defects' by at most 0.2%. A mode near a band's edge can count as local in one cell and not in another, and one can be missed if it's weakly localised, above all in a gap, or if it lies mostly on a displaced neighbour. Under 1,000 cm⁻¹ HSE06's values, which come from its forces, are now and then rough. ", "definitions": "A local mode here lies outside the perfect crystal's phonon bands (over 1% above their top, or in a gap and 2.5% clear of them), and has at least 30% of its kinetic energy on the light atoms and their neighbours. The defect's other atoms may have modes of their own, which are given apart, and only where they were calculated and lie over 2% above the bands. The point group is that of the atoms within about 3 Å of the defect, to 0.05 Å. Modes that it makes degenerate are given as one, at their mean, since the cell's shape and its k-points can split them, and can lower the point group too. Wavenumbers are harmonic unless they're called anharmonic, and are for each element's commonest isotope. Whether a mode shows in infrared absorption or Raman scattering isn't calculated. A light atom's force constants and own wavenumbers are with every other atom held, along its three principal axes, and aren't lines of a spectrum. Its quartiles are those of the wavenumbers among which its kinetic energy along that axis is shared once all atoms move. Inside the host's bands these are rough, since they rest mostly on the perfect crystal's force constants, and are no sharp lines. A small v is a vacancy.", "notes": ["PBEsol has no values, as by our test it relaxed to another structure, or put the unpaired electrons elsewhere.", "RPBE has no values, as by our test it relaxed to another structure, or put the unpaired electrons elsewhere."], "structure_in_r²SCAN": {"shape": "One B lies between the sites, with 3 O at 1.36 to 1.40 Å and 1 Hf at 2.55 Å. A 7-fold site of Hf is empty, 1.28 Å from the B.", "point_group": "C1", "atoms_Å": {"B#1": "0.000 0.000 0.000", "O#2": "0.050 -0.971 -0.957", "O#3": "0.602 1.241 -0.094", "O#4": "-0.307 -0.322 1.325", "Hf#5": "1.373 0.879 1.958", "O#6": "5.274 2.351 2.598", "O#7": "7.348 1.994 3.386"}, "largest_force_left_eV/Å": 0.009}, "electrons_in_r²SCAN": {"net_spin_μB": 1, "moments_in_the_atoms'_spheres_μB": {"O#6": 0.28, "O#7": 0.54}, "least_gap_within_one_spin_at_the_k_point_eV": 0.62, "energies_of_other_net_spins_above_it_unrelaxed_eV": {"3 μB": 4.83}}, "top_of_the_host's_phonon_bands_in_r²SCAN": "820 cm⁻¹, from the force constants of a perfect cell of 144 sites. Those lack the long-range field of the longest longitudinal optical waves, which may lie higher, or in a gap. Without that field a gap among the optical bands can also close, and a mode in it then isn't listed.", "local_modes": [{"r²SCAN_wavenumber_cm⁻¹": 1288, "degeneracy": 1, "lies": "57% above the host's phonon bands", "motion": "It mainly stretches O#2–B#1.", "shares_of_its_kinetic_energy": {"B#1": 0.74, "O#2": 0.18, "O#3": 0.05}, "moves_for_a_longest_of_1": {"B#1": "0.13 0.74 0.66", "O#2": "-0.01 -0.28 -0.30", "O#3": "-0.08 -0.20 0.00", "O#4": "0.02 0.00 -0.12"}, "changes_of_bonds_with_those_moves": {"B#1–O#2": 1.4, "B#1–O#3": -0.89, "B#1–O#4": -0.54, "B#1–Hf#5": -0.84}, "isotopes_in_r²SCAN": [{"change": "¹⁰B in place of ¹¹B at B#1", "wavenumber_cm⁻¹": 1334, "shift_cm⁻¹": 46.6}, {"change": "¹⁸O in place of ¹⁶O at O#2", "wavenumber_cm⁻¹": 1275, "shift_cm⁻¹": -12.6}], "by_method_cm⁻¹": {"r²SCAN": 1288, "HSE06": 1311}, "methods'_range_as_%_of_their_mean": 1.8}, {"r²SCAN_wavenumber_cm⁻¹": 1140, "degeneracy": 1, "lies": "39% above the host's phonon bands", "shares_of_its_kinetic_energy": {"B#1": 0.68, "O#3": 0.16, "O#4": 0.12}, "moves_for_a_longest_of_1": {"B#1": "0.39 0.57 -0.72", "O#2": "-0.02 0.04 0.11", "O#3": "-0.16 -0.36 0.10", "O#4": "-0.13 -0.12 0.31"}, "changes_of_bonds_with_those_moves": {"B#1–O#2": -0.22, "B#1–O#3": -1.13, "B#1–O#4": 1.25, "B#1–Hf#5": 0.15}, "isotopes_in_r²SCAN": [{"change": "¹⁰B in place of ¹¹B at B#1", "wavenumber_cm⁻¹": 1178, "shift_cm⁻¹": 38.2}], "by_method_cm⁻¹": {"r²SCAN": 1140, "HSE06": 1170}, "methods'_range_as_%_of_their_mean": 2.6}, {"r²SCAN_wavenumber_cm⁻¹": 967, "degeneracy": 1, "lies": "18% above the host's phonon bands", "motion": "It's mostly a motion of other atoms, with under a tenth of its kinetic energy on B#1.", "shares_of_its_kinetic_energy": {"O#4": 0.37, "O#3": 0.33, "O#2": 0.27, "B#1": 0.02}, "moves_for_a_longest_of_1": {"B#1": "-0.16 0.13 -0.22", "O#2": "0.06 -0.61 -0.59", "O#3": "0.44 0.82 -0.15", "O#4": "-0.33 -0.37 0.87"}, "changes_of_bonds_with_those_moves": {"B#1–O#2": 0.8, "B#1–O#3": 0.88, "B#1–O#4": 1.18, "B#1–Hf#5": 0.2}, "isotopes_in_r²SCAN": [{"change": "¹⁰B in place of ¹¹B at B#1", "wavenumber_cm⁻¹": 968, "shift_cm⁻¹": 1.1}], "by_method_cm⁻¹": {"r²SCAN": 967, "HSE06": 977}, "methods'_range_as_%_of_their_mean": 1.1}], "light_atoms_in_r²SCAN": [{"atom": "B#1", "neighbours_Å": {"O#2": 1.364, "O#3": 1.382, "O#4": 1.397, "Hf#5": 2.547}, "principal_axes": [{"axis": "0.14 0.72 0.68", "force_constant_eV/Å²": 52.2, "own_wavenumber_cm⁻¹": 1136, "quartiles_cm⁻¹": [770, 1290, 1290]}, {"axis": "0.38 0.59 -0.71", "force_constant_eV/Å²": 38.5, "own_wavenumber_cm⁻¹": 975, "quartiles_cm⁻¹": [540, 1140, 1140]}, {"axis": "0.91 -0.36 0.19", "force_constant_eV/Å²": 16.5, "own_wavenumber_cm⁻¹": 639, "quartiles_cm⁻¹": [510, 680, 740]}]}], "bonds_by_method_Å": {"mean from B#1 to O#2, O#3 and O#4": {"r²SCAN": 1.381, "HSE06": 1.378}}, "host_crystal": {"primitive_cell_Å": ["5.1136 0.0000 -0.0068", "0.0000 5.1816 0.0000", "-0.8647 0.0000 5.2237"], "supercell_matrices": {"96 sites": [[0, 0, -2], [2, 0, 1], [-1, -2, 0]]}}, "run_times": ["r²SCAN relaxation, force constants and local modes, in VASP, in the small cell (96 atoms): 3,462 s on 32 vCPUs (AMD EPYC).", "HSE06 relaxation and displacements, in VASP, in the small cell (96 atoms): 10,362 s on 32 vCPUs (AMD EPYC).", "PBEsol relaxation and displacements, in VASP, in the small cell (96 atoms): 2,070 s on 32 vCPUs (AMD EPYC).", "RPBE relaxation and displacements, in VASP, in the small cell (96 atoms): 2,026 s on 32 vCPUs (Intel Xeon).", "r²SCAN single point at another spin, in VASP, in the small cell (96 atoms): 312 s on 32 vCPUs (AMD EPYC)."]}